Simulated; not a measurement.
{"property": "how strain changes a point defect's energies", "host": "β-Si3N4", "formula": "Si3N4", "defect": "C on a site of Si paired with an interstitial O", "symbol": "C_Si–O_i", "method": "Plane-wave PAW DFT, in a supercell of 168 sites with one k-point away from Γ, Gaussian smearing of 0.01 eV and no symmetry, at 0 K and without vibrations, dispersion or spin–orbit coupling. Each charge starts from its own lowest site, structure and spin, which a search of many sites, rebonded shapes and random moves had found in r²SCAN and HSE06, without strain and with an older build. HSE06 relaxed the atoms to 0.005 eV/Å without strain, and to 0.01 at each strain of the series. DD-r²SCAN and r²SCAN each moved the atoms again, without strain. Each method has its own lattice and elastic constants, and its cutoff's middle is 510 eV in HSE06, 570 eV in DD-r²SCAN and 570 eV in r²SCAN. DD-r²SCAN is a dielectric-dependent global hybrid on r²SCAN, whose 24.8% of exact exchange is the inverse of r²SCAN's optical permittivity. Each relaxed cell was searched for lower electronic states. A strained one starts from the unstrained structure and magnetic order, so another form may come lower under strain. Dipoles come from the stress less the perfect supercell's, averaged over the defect's own symmetry. Charged formation energies have Kumagai and Oba's correction, with r²SCAN's static permittivity and its slope in the strain. Their dipoles take the band edge's own slope, in place of the program's estimated offset.", "known_error": "Against measurements, and as a share of their mean size, HSE06 missed the volumes of 12 dopants in Si, Ge, GaAs and diamond by 20% on average, the pressure shifts of 16 levels in Si, Ge, GaAs and InP by 19%, and the traceless dipoles of 6 defects in Si and diamond by 26%, with every clear sign right. Most of those levels' shifts are largely the band's own. No other host was checked, and so no oxide or nitride.", "definitions": "Strain and stress are positive in tension. The conventional cell's a lies along x and its b in the plane of x and y, and tensors are listed as xx, yy, zz, yz, xz and xy. The elastic dipole is minus the formation energy's slope in the strain, with the atoms' chemical potentials fixed. The relaxation volume is that energy's slope in the pressure, where 1 Å³ is 6.24 meV/GPa. It's the crystal's change of volume at a fixed number of sites. An atom's listed neighbours are only its nearest, and may leave out bonds that are over about a tenth longer. A charged defect's values depend on where its electrons go, and have the Fermi level tied to the valence band's top unless they name the conduction band. Where a strain splits either edge, dipoles and slopes take its mean, while the series takes the highest valence state and the lowest conduction one. Under biaxial strain the crystal is a film on the named plane with a free face, and under uniaxial stress a bar along the named direction with free sides, both by linear elasticity. Slopes are for the printed orientation under each equivalent plane or direction. The series takes at each sign the one that lowers the energy most, as if the defect could turn. The values hold only for the printed form and its copies under the host's symmetry. Any form on an unlike site or along an unlike bond wasn't strained, though it can lie close in energy and have slopes of the other sign.", "notes": ["By the search it can also take the charge -6, -4, 0 and +2, at which it wasn't strained."], "host_crystal": {"space_group": "P6_3/m", "a_b_c_Å": {"HSE06": [7.598, 7.598, 2.903], "DD-r²SCAN": [7.566, 7.566, 2.892], "r²SCAN": [7.605, 7.605, 2.906]}, "volume_per_atom_Å3": {"HSE06": 10.36, "DD-r²SCAN": 10.24, "r²SCAN": 10.4}, "bulk_modulus_GPa": {"HSE06": 257, "DD-r²SCAN": 269, "r²SCAN": 254}, "elastic_constants_in_HSE06_GPa": {"C11": 439, "C12": 199, "C13": 116, "C33": 571, "C44": 109, "C66": 120}, "band_gap_eV": {"HSE06": 5.78, "DD-r²SCAN": 7.01, "r²SCAN": 4.99}, "gap_under_pressure_meV_per_GPa": {"HSE06": 13.8, "DD-r²SCAN": 14.1, "r²SCAN": 14.4}, "dipole_to_add_per_unit_charge_for_the_conduction_band_in_HSE06_eV": [-4.3, -4.3, 21.1, 0.0, 0.0, 0.0]}, "states": [{"charge": -2, "net_spin_μB": 0, "structure_in_HSE06": {"point_group_within_0.1_Å": "1", "in_words": "One C lies between the sites, with 1 O at 1.21 Å and 2 N at 1.42 to 1.43 Å. One O lies between the sites, with 1 C at 1.21 Å. A site of Si, which in the perfect crystal has 4 neighbours at a mean 1.73 Å, is empty, with 4 N at 1.71 to 1.91 Å from its middle. The host's other largest moves are N by 0.38 Å.", "nearest_atoms_Å": ["C -0.14 -0.10 0.29", "O -1.03 0.60 -0.15", "N 0.77 0.40 1.25", "N -0.24 -1.49 0.00", "N 2.65 -1.62 -0.11", "N 1.27 0.57 -1.71"]}, "Bader_charges_and_volumes_in_HSE06": "C +1.79 e and 3.7 Å³; O -1.28 e and 12.6 Å³; the perfect host's N -2.39 e and 15.7 Å³; the perfect host's Si +3.19 e and 3.2 Å³", "elastic_dipole_eV": {"HSE06": [4.5, 8.9, 2.0, -3.2, -4.6, -3.4], "DD-r²SCAN": [4.3, 9.3, 1.9, -3.3, -4.7, -3.4], "r²SCAN": [4.5, 9.2, 1.7, -3.1, -4.4, -3.3]}, "relaxation_volume_Å3": {"HSE06": 3.3, "DD-r²SCAN": 3.2, "r²SCAN": 3.3}, "relaxation_volume_with_the_Fermi_level_at_the_conduction_band_Å3": {"HSE06": -1.2, "DD-r²SCAN": -1.4, "r²SCAN": -1.3}, "slopes_of_the_formation_energy": {"meV_per_%_of_biaxial_strain": {"(0 0 1)": {"HSE06": -125, "DD-r²SCAN": -129, "r²SCAN": -130}}, "meV_per_%_of_strain_under_uniaxial_stress": {"[1 0 0]": {"HSE06": -5, "DD-r²SCAN": -2, "r²SCAN": -4}, "[1 1 0]": {"HSE06": -10, "DD-r²SCAN": -13, "r²SCAN": -14}, "[0 1 0]": {"HSE06": -94, "DD-r²SCAN": -96, "r²SCAN": -95}}}}], "agreement_of_the_methods": "Each of the defect's volumes and slopes has 3 methods. Of the 5 that aren't close to zero, they agree on every sign, and their range is a median 5% of the largest size.", "series_in_HSE06": {"hydrostatic_pressure": {"volume_change_%": [-1.5, 0.0, 1.5], "pressure_GPa": [3.96, 0.0, -3.74], "band_gap_eV": [5.837, 5.784, 5.731], "charge_-2": {"change_in_formation_energy_meV": [68, 0, -87], "mean_distance_from_C_to_its_1_nearest_O_Å": [1.213, 1.212, 1.211], "mean_distance_from_O_to_its_1_nearest_C_Å": [1.213, 1.212, 1.211]}}, "biaxial_strain_on_(0 0 1)": {"strain_%": [-2.0, -1.0, 0.0, 1.0, 2.0], "stress_GPa": [-12.24, -6.02, 0.0, 5.8, 11.34], "volume_change_per_unit_strain": 1.59, "band_gap_eV": [5.433, 5.61, 5.784, 5.918, 5.763], "rise_of_the_valence_top_beyond_its_mean_slope_meV": [2, 1, 0, 1, 4], "charge_-2": {"change_in_formation_energy_meV": [179, 107, 0, -141, -320], "mean_distance_from_C_to_its_1_nearest_O_Å": [1.216, 1.214, 1.212, 1.21, 1.209], "mean_distance_from_O_to_its_1_nearest_C_Å": [1.216, 1.214, 1.212, 1.21, 1.209]}}, "uniaxial_stress_along_[1 0 0]_unless_another_is_named": {"strain_%": [-1.0, 0.0, 1.0], "stress_GPa": [-3.38, 0.0, 3.43], "volume_change_per_unit_strain": 0.46, "band_gap_eV": [5.732, 5.784, 5.831], "charge_-2": {"direction": ["[1 0 0]", null, "[0 1 0]"], "change_in_formation_energy_meV": [-2, 0, -102], "mean_distance_from_C_to_its_1_nearest_O_Å": [1.211, 1.212, 1.212], "mean_distance_from_O_to_its_1_nearest_C_Å": [1.211, 1.212, 1.212]}}}, "run_times": ["HSE06 relaxation and search for lower states of the perfect supercell, in the DFT code (168 atoms): 25 s on one H200.", "HSE06 relaxation and search for lower states, in the DFT code (169 atoms): 29 s on one H100.", "HSE06 relaxations and searches for lower states under strain of the perfect supercell, in the DFT code, 4 runs (168 atoms): 36 to 72 s each on one H200.", "HSE06 relaxations and searches for lower states under strain, in the DFT code (169 atoms): 189 s on one H100.", "DD-r²SCAN relaxation and search for lower states of the perfect supercell, in the DFT code (168 atoms): 33 s on one H100.", "DD-r²SCAN relaxation and search for lower states, in the DFT code (169 atoms): 41 s on one H100.", "r²SCAN relaxation and search for lower states of the perfect supercell, in the DFT code (168 atoms): 95 s on 8 vCPUs (AMD EPYC).", "r²SCAN relaxation and search for lower states, in the DFT code (169 atoms): 207 s on 8 vCPUs (Intel Xeon)."]}